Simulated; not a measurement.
{"formula": "CuNi2S4", "space_group": "Fd-3m", "property": "band gap", "method": {"name": "HSE06, without phonons or spin–orbit coupling", "program": "dft", "known_error": "In our tests HSE06 and r²SCAN disagreed on which magnets are half-metals, as on Co₂MnSi and Co₂FeSi, and we have no test of one spin's gap against measurement."}, "notes": ["HSE06 exaggerates a metal's splitting of the spins, and can make a half-metal of one that really has no such gap, or no moments.", "The calculation keeps the crystal's symmetry, so it could miss a gap that needs orbitals or charges to order, or atoms to pair.", "The remaining notes are on the crystal's structure and ground state.", "Without a U, r²SCAN can turn an insulating sulfide or selenide with moments into a metal, as r²SCAN did GaV₄S₈ in our tests, though most such metals had no gap in HSE06 either.", "r²SCAN can give a metal moments that are too large, or that the real one lacks, and can choose the wrong order."], "caution": "The crystal's structure or ground state is in some doubt; see the notes after the results.", "values": {"band_gap_eV": 0.0, "gap_of_one_spin_eV": 1.49, "sizes_of_the_largest_moments_within_atomic_spheres_μB": {"Ni": 0.92, "Cu": 0.16, "S": 0.12}}, "structure": {"origin_choice": 2, "cell": {"a": 9.545}, "sites": [["Cu", "8a", 0.125, 0.125, 0.125], ["Ni", "16d", 0.5, 0.5, 0.5], ["S", "32e", 0.2609, 0.2609, 0.2609]], "relaxed_in": "r²SCAN", "starting_structure": "a guess, made by putting other elements into another crystal's structure, and relaxing or resizing it with learned potentials"}, "ground_state": {"method": "r²SCAN", "program": "dft", "energy_above_hull_meV_per_atom": 0, "band_gap_eV": 0.0, "magnetic_order": "ferromagnetic"}, "notes_on_the_results": {"notes": ["It is a half-metal in HSE06: the minority spin has a gap of 1.49 eV, with the Fermi level about 0.2 eV above the gap's lower edge.", "In r²SCAN it isn't a half-metal.", "The remaining notes are on the crystal's structure and ground state.", "Learned potentials relaxed some other structures of this formula and put them higher, and DFT didn't calculate them, so one may still be lower.", "The Ni ions lie on a symmetry axis and, by a rough count from the net moment, may have their d level partly filled, and no run started from a Jahn–Teller distortion that alternates from ion to ion. So r²SCAN could have missed a gap that needs such a distortion, or an order of the orbitals or charges."]}, "run_times": {"this_property": ["HSE06 single point with band energies, 2 runs (14 atoms, 4×4×4 k-mesh, bands at 4 k-points, spin-polarised): 68 to 77 s each on 16 vCPUs (AMD EPYC).", "PBEsol+U single point, 6 runs (14 atoms, 16 k-points, spin-polarised): 6 to 14 s each on 4 vCPUs (AMD EPYC), summing to 58 s.", "PBEsol+U search for the lowest filling of the orbitals (14 atoms, 16 k-points, spin-polarised, light settings): 11 s on 4 vCPUs (AMD EPYC).", "Together these used 43 vCPU-minutes."]}}